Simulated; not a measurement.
{"formula": "Ba2BiO4", "space_group": "P1", "property": "Bader charges", "method": {"name": "r²SCAN, with Bader's analysis of the density", "program": "our DFT code", "known_error": "In our tests on over 100 crystals, our DFT code's and VASP's mean charges of an element differed by 0.01 e in the median, and by about 0.3 e at most, in perchlorates, where our DFT code's match a calculation with all the electrons."}, "notes": ["Sites are numbered by element in the order of the structure's list, and are given only where an element's atoms differ by 0.05 e or more.", "A Bader charge is not an oxidation state: in a salt it's usually smaller, and in an alloy it also counts how the atoms share the space.", "Our own script averages the atoms' charges, and gives any maximum of the density on a bond between two like atoms of a non-metal or metalloid to those atoms.", "The values leave out spin–orbit coupling.", "The remaining notes are on the crystal's structure and ground state.", "The ground state's two gaps alone don't show whether spin–orbit coupling has inverted the bands."], "caution": "The crystal's structure or ground state is in some doubt; see the notes after the results.", "values": {"mean_charges_e": {"Ba": 1.55, "Bi": 2.2, "O": -1.33}, "charges_of_unlike_sites_e": {"Bi1": 2.44, "Bi2": 2.45, "Bi3": 1.97, "Bi4": 1.96, "O1": -1.4, "O2": -1.32, "O3": -1.3, "O4": -1.3, "O5": -1.32, "O6": -1.32, "O7": -1.3, "O8": -1.3, "O9": -1.32, "O10": -1.4, "O11": -1.3, "O12": -1.3, "O13": -1.39, "O14": -1.39, "O15": -1.3, "O16": -1.3}, "mean_basin_volumes_Å3": {"Ba": 25.4, "Bi": 14.4, "O": 16.0}}, "structure": {"cell": {"a": 6.223, "b": 6.202, "c": 14.113, "alpha": 102.58, "beta": 102.72, "gamma": 90.15}, "sites": [["Ba", "1a", 0, 0, 0], ["Ba", "1a", 0.0765, 0.5949, 0.2049], ["Ba", "1a", 0.2571, 0.7192, 0.4988], ["Ba", "1a", 0.3608, 0.33, 0.7046], ["Ba", "1a", 0.4715, 0.4784, 0.9981], ["Ba", "1a", 0.6008, 0.0655, 0.2035], ["Ba", "1a", 0.7262, 0.2461, 0.4979], ["Ba", "1a", 0.8286, 0.8477, 0.7054], ["Bi", "1a", 0.1631, 0.1576, 0.3516], ["Bi", "1a", 0.413, 0.9102, 0.8515], ["Bi", "1a", 0.6667, 0.6575, 0.3515], ["Bi", "1a", 0.916, 0.408, 0.8518], ["O", "1a", 0.0535, 0.4441, 0.023], ["O", "1a", 0.0491, 0.0437, 0.1922], ["O", "1a", 0.1678, 0.1463, 0.8376], ["O", "1a", 0.1688, 0.6629, 0.84], ["O", "1a", 0.2688, 0.275, 0.5112], ["O", "1a", 0.3658, 0.8406, 0.6916], ["O", "1a", 0.3941, 0.3863, 0.3307], ["O", "1a", 0.4061, 0.9184, 0.3534], ["O", "1a", 0.4531, -0.003, 0.0111], ["O", "1a", 0.63, 0.6256, 0.1806], ["O", "1a", 0.6601, 0.1586, 0.8648], ["O", "1a", 0.6593, 0.6765, 0.8617], ["O", "1a", 0.7124, 0.6956, 0.5205], ["O", "1a", 0.7844, 0.2838, 0.683], ["O", "1a", 0.9218, 0.398, 0.3492], ["O", "1a", 0.9362, 0.9281, 0.3752]], "relaxed_in": "r²SCAN", "starting_structure": "a guess, made by putting other elements into another crystal's structure, and relaxing or resizing it with learned potentials"}, "ground_state": {"method": "r²SCAN", "program": "our DFT code", "energy_above_hull_meV_per_atom": 0, "magnetic_order": "none"}, "notes_on_the_results": {"notes": ["The remaining notes are on the crystal's structure and ground state.", "In r²SCAN, a gap as narrow as this crystal's is often half the real one, or less."]}, "run_times": {"this_property": ["Our DFT code, r²SCAN single point with Bader charges (28 atoms, 90 k-points): 40 s on 16 vCPUs (AMD EPYC)."]}}